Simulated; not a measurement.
{"material": "amorphous Si₇₇Y₂₃ oxynitride with 37% N", "family": "silicate, aluminate and oxynitride glasses", "design": {"Al": 0, "Mg": 0, "Sr": 0, "La": 0, "Y": 23, "Sc": 0, "Ta": 0, "Ti": 0, "nitrogen": 37}, "nominal_atomic_percent": {"Si": 29.72, "Y": 8.88, "O": 38.68, "N": 22.72}, "method": "One small cell of this glass, which a learned potential quenched from the melt. r²SCAN in the DFT code relaxed the atoms without spin, in a cell whose volume the potential had set, and HSE06 was run on the result. A gap lies between a cell's highest filled and lowest empty levels at Γ, so tail and defect states count. The formation energy is from the elements' crystals and O₂ and N₂ molecules, with no correction. The quench is many orders of magnitude faster than any real melt's, and the glass has no hydrogen or pores, so a deposited film may be denser or lighter. This composition may crystallise, unmix or lose nitrogen when it is really melted.", "check_against_measurements": "None of these values has been checked against measurements.", "atoms_in_the_cell": {"N": 18, "O": 31, "Si": 23, "Y": 8}, "shows_crystalline_order": false, "formation_energy_ev_per_atom": -2.387, "r2scan_gap_ev": 3.468, "hse06_gap_ev": 4.374, "relaxation": {"converged": true, "steps": 5, "energy_change_ev": -0.174, "largest_force_left_ev_per_angstrom": 0.061}, "structure_from_the_learned_potential": {"cubic_cell_side_angstrom": 10.128, "positions_angstrom": {"N": [[2.615, 8.701, 2.009], [3.854, 3.666, 6.921], [1.149, 4.791, 7.126], [2.575, 6.107, 3.156], [3.344, 1.394, 0.871], [4.426, 4.183, 4.28], [6.194, 6.951, 6.467], [3.059, 3.698, 9.27], [6.868, 8.312, 1.691], [4.966, 7.493, 3.573], [4.761, 1.42, 5.464], [8.981, 4.064, 5.357], [4.986, 0.014, 2.399], [8.423, 8.344, 7.6], [6.484, 9.211, 4.679], [5.972, 7.8, 9.054], [10.098, 5.103, 3.026], [9.159, 6.861, 5.419]], "O": [[5.478, 5.162, 8.512], [6.38, 3.527, 5.977], [5.742, 2.696, 8.924], [7.646, 1.342, 5.483], [1.846, 3.427, 3.707], [2.328, 0.495, 3.43], [1.163, 8.239, 7.629], [0.339, 7.679, 2.576], [4.386, 7.074, 1.018], [1.391, 6.083, 0.737], [6.462, 3.1, 1.291], [3.592, 6.846, 7.909], [0.265, 0.752, 5.941], [8.793, 3.48, 0.884], [9.535, 2.395, 2.988], [9.955, 9.891, 3.102], [1.273, 3.238, 1.227], [9.37, 2.858, 7.66], [7.372, 10.025, 9.561], [6.667, 5.801, 0.702], [3.92, 8.494, 5.817], [7.268, 3.053, 3.534], [9.951, 0.365, 8.422], [3.655, 4.026, 1.774], [7.51, 5.748, 3.679], [1.748, 2.05, 7.447], [0.048, 8.405, 9.883], [8.494, 5.442, 7.644], [7.761, 1.015, 1.767], [1.402, 8.645, 4.765], [6.208, 9.942, 7.189]], "Si": [[8.084, 2.577, 2.076], [7.66, 2.991, 5.119], [2.293, 3.63, 7.662], [6.049, 7.294, 0.605], [3.631, 7.346, 2.511], [5.927, 8.902, 2.982], [4.6, 3.734, 8.457], [1.257, 9.052, 3.154], [3.105, 4.394, 3.318], [2.809, 2.997, 0.721], [0.186, 1.528, 7.357], [8.041, 6.83, 6.714], [5.225, 6.698, 7.932], [1.0, 6.218, 2.284], [4.792, 3.155, 5.57], [0.533, 3.479, 2.674], [9.643, 4.36, 6.913], [6.963, 9.066, 8.352], [5.35, 7.923, 5.239], [3.362, 0.256, 2.123], [9.937, 8.843, 8.346], [6.168, 0.517, 5.688], [8.956, 5.521, 4.304]], "Y": [[2.682, 0.343, 5.603], [5.823, 1.152, 0.568], [2.25, 7.531, 9.695], [8.809, 9.334, 1.257], [5.989, 4.756, 2.665], [7.424, 4.154, 9.565], [9.119, 9.321, 5.051], [2.06, 6.92, 6.121]]}}, "structure_relaxed_by_dft": {"cubic_cell_side_angstrom": 10.128, "positions_angstrom": {"N": [[2.609, 8.677, 1.97], [3.863, 3.671, 6.944], [1.159, 4.799, 7.096], [2.567, 6.085, 3.146], [3.321, 1.374, 0.836], [4.408, 4.194, 4.295], [6.214, 6.967, 6.479], [3.051, 3.7, 9.278], [6.864, 8.318, 1.702], [4.965, 7.514, 3.577], [4.762, 1.439, 5.473], [8.965, 4.086, 5.356], [4.967, 0.041, 2.419], [8.436, 8.35, 7.585], [6.488, 9.219, 4.672], [5.987, 7.807, 9.062], [10.085, 5.097, 3.008], [9.164, 6.867, 5.391]], "O": [[5.486, 5.178, 8.514], [6.378, 3.545, 5.972], [5.731, 2.722, 8.962], [7.648, 1.349, 5.5], [1.824, 3.423, 3.714], [2.3, 0.447, 3.395], [1.166, 8.256, 7.615], [0.335, 7.667, 2.574], [4.397, 7.065, 1.032], [1.375, 6.069, 0.726], [6.487, 3.079, 1.301], [3.6, 6.858, 7.913], [0.288, 0.741, 5.94], [8.802, 3.459, 0.937], [9.521, 2.385, 3.038], [9.966, 9.882, 3.066], [1.255, 3.207, 1.238], [9.384, 2.866, 7.639], [7.412, 10.021, 9.546], [6.677, 5.801, 0.713], [3.942, 8.497, 5.822], [7.239, 3.05, 3.545], [9.974, 0.38, 8.421], [3.647, 3.983, 1.795], [7.489, 5.757, 3.659], [1.752, 2.07, 7.443], [0.059, 8.416, 9.864], [8.513, 5.455, 7.645], [7.737, 0.985, 1.825], [1.411, 8.626, 4.742], [6.212, 9.947, 7.193]], "Si": [[8.081, 2.552, 2.111], [7.656, 3.003, 5.123], [2.302, 3.646, 7.674], [6.06, 7.291, 0.619], [3.629, 7.329, 2.524], [5.91, 8.923, 2.976], [4.599, 3.756, 8.483], [1.261, 9.027, 3.127], [3.09, 4.372, 3.327], [2.789, 2.986, 0.725], [0.201, 1.537, 7.346], [8.069, 6.834, 6.702], [5.232, 6.703, 7.937], [0.992, 6.211, 2.284], [4.796, 3.183, 5.582], [0.51, 3.462, 2.678], [9.647, 4.371, 6.9], [6.98, 9.069, 8.339], [5.373, 7.927, 5.239], [3.355, 0.246, 2.094], [9.949, 8.86, 8.332], [6.167, 0.528, 5.69], [8.934, 5.52, 4.271]], "Y": [[2.7, 0.338, 5.534], [5.81, 1.156, 0.581], [2.243, 7.54, 9.748], [8.79, 9.333, 1.232], [5.968, 4.736, 2.663], [7.442, 4.145, 9.623], [9.127, 9.351, 4.991], [2.05, 6.911, 6.131]]}}, "run_times": ["a learned potential's quench at 7 K/ps in LAMMPS, 4 melts to a run, 4 runs (399 atoms): 5,971 to 6,051 s each on 4 vCPUs (AMD EPYC).", "a learned potential's quench of 6 small cells in LAMMPS (83 atoms): 308 s on 4 vCPUs (AMD EPYC).", "r²SCAN relaxation, 6 runs (80 to 83 atoms): 28 to 69 s each on 16 vCPUs (AMD EPYC, Intel Xeon).", "r²SCAN single point, 6 runs (80 to 83 atoms): 8 to 12 s each on 16 vCPUs (AMD EPYC).", "HSE06 single point, 6 runs (80 to 83 atoms): 16 to 21 s each on 16 vCPUs (AMD EPYC)."]}